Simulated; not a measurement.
{"subject": "Diffusion of O along the Σ5 (210)[001] symmetric tilt boundary of Nb (bcc)", "series": ["Solutes and the host's own atoms diffusing along the Σ5 (210)[001] symmetric tilt boundary of Nb (bcc), in which the moving element changes", "Diffusion of O along grain boundaries of Nb (bcc), in which the boundary changes", "Diffusion of O along the Σ5 (210)[001] symmetric tilt boundary of metals, in which the host changes"], "method": "Plane-wave PAW r²SCAN, at a cutoff of 540 eV, with no spin–orbit coupling, zero-point energy, tunnelling or entropy. The periodic cell has 136 sites and one defect, 9.9 Å from its images. Its size is fixed, as are the atoms at its second boundary, 12.7 Å away. The perfect crystal's cell has 128 sites, and meshes that are about as dense. A learned potential proposed the defect's forms and the hops between them, some of several atoms at once, within about 4.5 Å of the boundary. An optimiser of ours then relaxed on r²SCAN's forces the forms that might be lowest, and the forms and saddles of the lowest routes, aiming at 0.03 eV/Å, on 4 k-points and with a Gaussian smearing of 0.25 eV. Those runs had no spin. Hops in which atoms pass from site to site in a ring round the cell were left out. Each relaxed hop was traced from end to end, in steps that move no atom by more than about 1 Å, so a short one may have no points but its ends and its top. No frequencies were calculated. Each energy is a single point on 24 k-points, with a search for lower electronic states, extrapolated from a smearing of 0.15 eV. There the program solves a few k-points and interpolates to the rest, and the search's trials take a coarser mesh. The other methods are such single points on r²SCAN's deciding structures, on 24 k-points, scaled to their own volume of Nb: PBEsol (510 eV, lengths × 0.99) and RPBE (510 eV, lengths × 1.0079). Lengths, charges and moments are r²SCAN's. A route is a chain of hops that carries O on without end, at least partly along the named direction, and its migration barrier is its highest point over that defect's lowest form. Each activation energy counts from the lowest state in its own cell, so where the boundary binds the mover it can have a higher one than the crystal and still carry more. An activation energy adds the cost of forming that defect from the lowest state of O in the same cell, with the host's atoms taken from or given to the perfect crystal. O was made to travel only as an interstitial.", "known_errors": "In random cases without a gap, a second search, twice as hard and on another potential, changed the easiest direction's value by 0.03 eV on average (2% of the mean value), and by over 0.1 eV in 4 of 32, and the other direction's by 0.02 eV on average (1% of the mean value), and by over 0.1 eV in 3 of 32. In tests, mostly of metals' grain boundaries, a new search in a cell of about twice the area changed the easiest direction's value by 0.15 eV on average (8% of the mean value), and by over 0.1 eV in 7 of 12, and the other direction's by 0.13 eV on average (6% of the mean value), and by over 0.1 eV in 3 of 11. One ordered boundary or interface at 0 K isn't a real one, which is more disordered and has many routes.", "lab_check": "This sort missed its lab check, of activation energies in metals. Differences between guests in one metal were off by 0.41 eV, or 148% of their measured size. Differences between metals' self-diffusion were off by 0.50 eV, or 54% of their measured size. Most guests' measurements are of the triple product, which includes segregation, and were compared with the route's top over the guest in the perfect crystal. The median of three of our higher-energy boundaries stood for a polycrystal. Each was taken in its easiest direction, though a real polycrystal needs the harder ones too.", "clean_boundary": {"method": "r²SCAN", "crystal": "bcc", "sigma": 5, "disorientation_deg": 36.87, "energy_J_m2": 1.2, "excess_volume_A": 0.17, "work_of_separation_J_m2": 3.57, "roomiest_hole_radius_A": 2.18, "roomiest_hole_radius_in_the_bulk_A": 1.85, "repeat_in_coincidence_cells": 1, "found_by": "A search of 3,015 trials on interatomic potentials, ranked by the learned PET-MAD, varied the grains' slide, the boundary's number of atoms and its repeat, at the crystal's composition. r²SCAN relaxed the lowest candidates, and this is the lowest of those that ended soundly, or the simplest that ties with it."}, "in_the_perfect_crystal": [{"defect": "O on a site", "searched": {"PET-MAD": {"starts": 5, "forms": 1}, "r²SCAN": {"forms": 1}}, "forms": [{"form": "A", "O": {"neighbours_A": {"Nb": [2.12, 2.16, 2.16, 2.16, 2.16]}, "next_atom_beyond_those_A": 3.7, "Voronoi_volume_A3": 13.8, "from_the_nearest_Nb_site_A": 1.62, "Bader_charge_e": -1.34}, "over_the_lowest_form_eV": {"r²SCAN": 0.0}}], "lowest_form_over_the_lowest_state_of_O_here_eV": {"r²SCAN": 2.05, "PBEsol": 1.99, "RPBE": 1.83}}, {"defect": "O as an interstitial", "searched": {"PET-MAD": {"starts": 18, "forms": 1, "paths": 10}, "r²SCAN": {"forms": 1, "paths": 1}}, "forms": [{"form": "A", "O": {"neighbours_A": {"Nb": [2.05, 2.05, 2.26, 2.26, 2.26, 2.27]}, "next_atom_beyond_those_A": 3.7, "Voronoi_volume_A3": 10.5, "Bader_charge_e": -1.39}, "over_the_lowest_form_eV": {"r²SCAN": 0.0}}], "lowest_form_over_the_lowest_state_of_O_here_eV": {"r²SCAN": 0.0, "PBEsol": 0.0, "RPBE": 0.0}, "main_hops": [{"hop": 1, "between_forms": ["A", "A"], "atoms_that_move_A": [["O", 1.65]], "O_at_the_top": {"neighbours_A": {"Nb": [2.04, 2.04, 2.04, 2.04]}, "next_atom_beyond_those_A": 3.05, "Voronoi_volume_A3": 11.6, "Bader_charge_e": -1.34}, "top_over_its_two_ends_eV": {"r²SCAN": [1.1, 1.1]}, "top_over_the_lowest_form_eV": {"r²SCAN": 1.1}}], "lowest_route_in_any_direction": {"hops_in_a_repeat": 2, "repeat_A": 3.3, "highest_hop": 1, "migration_barrier_eV": {"r²SCAN": 1.1, "PBEsol": 1.08, "RPBE": 0.93}}}], "at_the_boundary": [{"defect": "O on a site", "searched": {"PET-OMAT": {"starts": 23, "forms": 9}, "r²SCAN": {"forms": 4}}, "forms": [{"form": "A", "O": {"height_A": 1.74, "neighbours_A": {"Nb": [2.15, 2.16, 2.16, 2.19, 2.24, 2.24]}, "next_atom_beyond_those_A": 3.51, "Voronoi_volume_A3": 10.6, "from_the_nearest_Nb_site_A": 1.85, "Bader_charge_e": -1.39}, "over_the_lowest_form_eV": {"r²SCAN": 0.0}}, {"form": "B", "O": {"height_A": 0.92, "neighbours_A": {"Nb": [2.1, 2.13, 2.15, 2.24, 2.25]}, "next_atom_beyond_those_A": 3.26, "Voronoi_volume_A3": 12.9, "from_the_nearest_Nb_site_A": 1.32, "Bader_charge_e": -1.35}, "over_the_lowest_form_eV": {"r²SCAN": 0.04}}, {"form": "C", "O": {"height_A": 2.51, "neighbours_A": {"Nb": [2.07, 2.12, 2.21, 2.26, 2.29, 2.31]}, "next_atom_beyond_those_A": 3.53, "Voronoi_volume_A3": 10.9, "from_the_nearest_Nb_site_A": 1.41, "Bader_charge_e": -1.38}, "host_atoms_well_off_their_sites": 1, "over_the_lowest_form_eV": {"r²SCAN": 0.1}}], "lowest_form_over_the_lowest_state_of_O_here_eV": {"r²SCAN": 1.21, "PBEsol": 1.21, "RPBE": 1.11}}, {"defect": "O as an interstitial", "searched": {"PET-OMAT": {"starts": 100, "forms": 25, "paths": 536}, "r²SCAN": {"forms": 10, "paths": 15, "further_tops_looked_at": 17}}, "forms": [{"form": "A", "O": {"height_A": 1.74, "neighbours_A": {"Nb": [2.12, 2.16, 2.17, 2.2, 2.24, 2.26]}, "next_atom_beyond_those_A": 3.56, "Voronoi_volume_A3": 10.7, "Bader_charge_e": -1.39}, "over_the_lowest_form_eV": {"r²SCAN": 0.0}}, {"form": "B", "O": {"height_A": 1.16, "neighbours_A": {"Nb": [2.1, 2.15, 2.18, 2.21, 2.22, 2.23]}, "next_atom_beyond_those_A": 3.65, "Voronoi_volume_A3": 10.6, "Bader_charge_e": -1.39}, "over_the_lowest_form_eV": {"r²SCAN": 0.41}}, {"form": "C", "O": {"height_A": 0.02, "neighbours_A": {"Nb": [2.17, 2.19, 2.22, 2.24, 2.34, 2.37]}, "next_atom_beyond_those_A": 2.79, "Voronoi_volume_A3": 11.0, "Bader_charge_e": -1.35}, "over_the_lowest_form_eV": {"r²SCAN": 0.57}}, {"form": "D", "O": {"height_A": 0.51, "neighbours_A": {"Nb": [2.07, 2.09, 2.13, 2.17, 2.22]}, "next_atom_beyond_those_A": 3.27, "Voronoi_volume_A3": 11.8, "Bader_charge_e": -1.36}, "over_the_lowest_form_eV": {"r²SCAN": 0.68}}, {"form": "E", "O": {"height_A": 0.0, "neighbours_A": {"Nb": [2.05, 2.05, 2.09, 2.14, 2.14]}, "next_atom_beyond_those_A": 3.42, "Voronoi_volume_A3": 11.4, "Bader_charge_e": -1.35}, "over_the_lowest_form_eV": {"r²SCAN": 1.1}}], "lowest_form_over_the_lowest_state_of_O_here_eV": {"r²SCAN": 0.0, "PBEsol": 0.0, "RPBE": 0.0}, "main_hops": [{"hop": 1, "between_forms": ["A", "D"], "atoms_that_move_A": [["O", 1.9]], "O_at_the_top": {"height_A": 0.82, "neighbours_A": {"Nb": [2.11, 2.11, 2.2, 2.31, 2.31]}, "next_atom_beyond_those_A": 2.81, "Voronoi_volume_A3": 11.9, "Bader_charge_e": -1.35}, "top_over_its_two_ends_eV": {"r²SCAN": [0.94, 0.25]}, "top_over_the_lowest_form_eV": {"r²SCAN": 0.94}}, {"hop": 2, "between_forms": ["D", "D"], "atoms_that_move_A": [["O", 1.03]], "O_at_the_top": {"height_A": 0.46, "neighbours_A": {"Nb": [2.07, 2.12, 2.13, 2.19, 2.39]}, "next_atom_beyond_those_A": 2.81, "Voronoi_volume_A3": 12.0, "Bader_charge_e": -1.37}, "top_over_its_two_ends_eV": {"r²SCAN": [0.29, 0.29]}, "top_over_the_lowest_form_eV": {"r²SCAN": 0.98}}, {"hop": 3, "between_forms": ["C", "A"], "atoms_that_move_A": [["O", 3.41]], "O_at_the_top": {"height_A": 0.96, "neighbours_A": {"Nb": [2.1, 2.12, 2.16, 2.31, 2.32]}, "next_atom_beyond_those_A": 2.95, "Voronoi_volume_A3": 12.6, "Bader_charge_e": -1.35}, "top_over_its_two_ends_eV": {"r²SCAN": [0.52, 1.09]}, "top_over_the_lowest_form_eV": {"r²SCAN": 1.09}}, {"hop": 4, "between_forms": ["B", "E"], "atoms_that_move_A": [["O", 1.45]], "O_at_the_top": {"height_A": 0.43, "neighbours_A": {"Nb": [2.04, 2.06, 2.09, 2.11]}, "next_atom_beyond_those_A": 2.68, "Voronoi_volume_A3": 12.0, "Bader_charge_e": -1.34}, "top_over_its_two_ends_eV": {"r²SCAN": [1.04, 0.35]}, "top_over_the_lowest_form_eV": {"r²SCAN": 1.45}}, {"hop": 5, "between_forms": ["B", "A"], "atoms_that_move_A": [["O", 2.16]], "O_at_the_top": {"height_A": 1.61, "neighbours_A": {"Nb": [2.02, 2.05, 2.09]}, "next_atom_beyond_those_A": 2.38, "Voronoi_volume_A3": 13.0, "Bader_charge_e": -1.32}, "top_over_its_two_ends_eV": {"r²SCAN": [1.13, 1.54]}, "top_over_the_lowest_form_eV": {"r²SCAN": 1.54}}, {"hop": 6, "between_forms": ["E", "C"], "atoms_that_move_A": [["O", 1.5]], "O_at_the_top": {"height_A": 0.14, "neighbours_A": {"Nb": [2.04, 2.08, 2.11, 2.15]}, "next_atom_beyond_those_A": 2.49, "Voronoi_volume_A3": 11.6, "Bader_charge_e": -1.35}, "top_over_its_two_ends_eV": {"r²SCAN": [0.45, 0.98]}, "top_over_the_lowest_form_eV": {"r²SCAN": 1.54}}], "lowest_route_along_[001]": {"hops_in_a_repeat": 5, "repeat_A": {"[001]": 3.3, "[1-20]": 0.0}, "highest_hop": 3, "migration_barrier_eV": {"r²SCAN": 1.09, "PBEsol": 1.07, "RPBE": 0.95}}, "lowest_route_along_[1-20]": {"hops_in_a_repeat": 4, "repeat_A": {"[001]": 0.0, "[1-20]": 7.39}, "highest_hop": 6, "migration_barrier_eV": {"r²SCAN": 1.54, "PBEsol": 1.58, "RPBE": 1.41}}}], "result": {"in the perfect crystal": {"carried_in_r²SCAN_by": "O as an interstitial", "activation_energy_eV": {"r²SCAN": 1.1, "PBEsol": 1.08, "RPBE": 0.93}}, "along [001]": {"carried_in_r²SCAN_by": "O as an interstitial", "activation_energy_eV": {"r²SCAN": 1.09, "PBEsol": 1.07, "RPBE": 0.95}}, "along [1-20]": {"carried_in_r²SCAN_by": "O as an interstitial", "activation_energy_eV": {"r²SCAN": 1.54, "PBEsol": 1.58, "RPBE": 1.41}}, "segregation_energy_eV_negative_if_bound": {"r²SCAN": -0.33, "PBEsol": -0.47, "RPBE": -0.38}, "easiest_top_over_the_lowest_state_in_the_perfect_crystal_eV": {"r²SCAN": 0.76, "PBEsol": 0.59, "RPBE": 0.57}, "easiest_direction_less_the_perfect_crystal_eV": {"r²SCAN": -0.01, "PBEsol": -0.01, "RPBE": 0.02}, "agreement": "In r²SCAN, PBEsol and RPBE the difference is within 0.05 eV of zero.", "with_the_segregation_energy_counted": {"about": "That difference plus the segregation energy is the change in the activation energy of the flux of O, while it's dilute and in equilibrium with the perfect crystal. A strongly bound one soon fills its sites, and then gains less.", "easiest_direction_less_the_perfect_crystal_eV": {"r²SCAN": -0.35, "PBEsol": -0.49, "RPBE": -0.35}, "agreement": "The methods agree on the sign. In r²SCAN, PBEsol and RPBE that flux has a lower activation energy along the boundary. They span 0.14 eV, or 29% of the largest."}, "log10_rates": {"about": "The common logarithm of (kT/h) exp(−E/kT), per second, with that activation energy as E. The prefactor is assumed, and entropies and correlation are left out, so it may be off by a few powers of ten.", "at_100_C": {"easiest direction": {"r²SCAN": -1.8, "PBEsol": -1.6, "RPBE": 0.1, "spread": 1.9}, "perfect crystal": {"r²SCAN": -2.0, "PBEsol": -1.7, "RPBE": 0.3, "spread": 2.3}}, "at_400_C": {"easiest direction": {"r²SCAN": 5.0, "PBEsol": 5.1, "RPBE": 6.0, "spread": 1.0}, "perfect crystal": {"r²SCAN": 4.9, "PBEsol": 5.1, "RPBE": 6.2, "spread": 1.3}}}}, "structures": {"of": "O as an interstitial, at the boundary, relaxed in r²SCAN", "cell_A": [[6.6069, 7.3867, 0.0], [-6.6069, 7.3867, 0.0], [0.0, 0.0, 25.4443]], "boundary_at_z_A": 12.72, "symbols": "Nb Nb Nb Nb Nb Nb Nb Nb Nb Nb Nb Nb Nb Nb Nb Nb Nb Nb Nb Nb Nb Nb Nb Nb Nb Nb Nb Nb Nb Nb Nb Nb Nb Nb Nb Nb Nb Nb Nb Nb Nb Nb Nb Nb Nb Nb Nb Nb Nb Nb Nb Nb Nb Nb Nb Nb Nb Nb Nb Nb Nb Nb Nb Nb Nb Nb Nb Nb Nb Nb Nb Nb Nb Nb Nb Nb Nb Nb Nb Nb Nb Nb Nb Nb Nb Nb Nb Nb Nb Nb Nb Nb Nb Nb Nb Nb Nb Nb Nb Nb Nb Nb Nb Nb Nb Nb Nb Nb Nb Nb Nb Nb Nb Nb Nb Nb Nb Nb Nb Nb Nb Nb Nb Nb Nb Nb Nb Nb Nb Nb Nb Nb Nb Nb Nb Nb O", "lowest_form_A": [[-3.3, 7.98, 0.0], [-1.65, 13.02, 0.0], [-1.21, 10.24, 1.21], [-2.09, 10.24, 24.23], [0.0, 0.59, 0.0], [1.65, 5.63, 0.0], [2.09, 2.85, 1.21], [1.21, 2.85, 24.23], [0.0, 7.98, 0.0], [1.65, 13.02, 0.0], [2.09, 10.24, 1.21], [1.21, 10.24, 24.23], [3.3, 7.98, 0.0], [4.96, 13.02, 0.0], [5.4, 10.24, 1.21], [4.51, 10.24, 24.23], [-3.1, 12.54, 2.08], [-1.52, 7.4, 2.56], [-3.1, 9.54, 3.38], [-1.44, 11.81, 4.15], [-3.14, 14.06, 4.88], [-1.48, 8.83, 5.57], [-3.12, 11.06, 6.3], [-1.47, 13.33, 7.06], [-3.15, 8.1, 7.82], [-1.45, 10.31, 8.52], [-3.14, 12.49, 9.04], [-1.6, 14.79, 10.15], [-3.12, 9.62, 10.65], [-1.44, 12.04, 11.46], [-3.34, 14.18, 12.96], [-1.62, 9.19, 12.74], [-2.02, 11.9, 14.0], [-0.19, 9.59, 14.84], [-1.76, 14.77, 15.37], [-0.18, 12.6, 16.12], [-1.86, 10.34, 16.92], [-0.16, 8.1, 17.64], [-1.82, 13.31, 18.33], [-0.19, 11.07, 19.1], [-1.82, 8.83, 19.87], [-0.16, 14.06, 20.56], [-1.86, 11.82, 21.27], [-0.2, 9.55, 22.07], [-1.78, 7.4, 22.89], [-0.2, 12.54, 23.36], [0.21, 5.15, 2.09], [1.78, 0.01, 2.56], [0.2, 2.17, 3.37], [1.86, 4.43, 4.15], [0.16, 6.67, 4.9], [1.81, 1.44, 5.56], [0.17, 3.69, 6.35], [1.79, 5.94, 7.07], [0.16, 0.74, 7.82], [1.82, 2.91, 8.51], [0.17, 5.23, 9.31], [1.83, 7.37, 10.16], [0.18, 2.26, 10.67], [2.0, 4.54, 11.42], [-0.02, 6.79, 12.76], [1.68, 1.75, 12.74], [1.25, 4.52, 13.92], [3.12, 2.22, 14.83], [1.51, 7.37, 15.35], [3.1, 5.24, 16.12], [1.45, 2.96, 16.91], [3.14, 0.71, 17.63], [1.49, 5.93, 18.32], [3.12, 3.69, 19.09], [1.48, 1.45, 19.86], [3.14, 6.67, 20.56], [1.44, 4.43, 21.27], [3.1, 2.17, 22.06], [1.52, 0.01, 22.89], [3.1, 5.15, 23.36], [0.21, 12.54, 2.08], [1.79, 7.4, 2.56], [0.21, 9.55, 3.38], [1.86, 11.82, 4.18], [0.16, 14.06, 4.89], [1.82, 8.86, 5.6], [0.2, 11.08, 6.35], [1.82, 13.33, 7.14], [0.15, 8.13, 7.84], [1.84, 10.36, 8.59], [0.15, 12.62, 9.31], [1.72, 14.78, 10.18], [0.18, 9.69, 10.68], [1.97, 11.97, 11.48], [-0.02, 14.18, 12.79], [1.67, 9.1, 12.72], [1.21, 11.88, 13.93], [3.11, 9.59, 14.83], [1.54, 14.74, 15.29], [3.12, 12.59, 16.1], [1.45, 10.34, 16.92], [3.15, 8.11, 17.67], [1.49, 13.32, 18.31], [3.12, 11.08, 19.09], [1.49, 8.84, 19.88], [3.14, 14.06, 20.55], [1.44, 11.82, 21.27], [3.1, 9.56, 22.07], [1.52, 7.4, 22.89], [3.1, 12.54, 23.36], [3.51, 12.54, 2.09], [5.08, 7.4, 2.56], [3.51, 9.56, 3.38], [5.16, 11.82, 4.18], [3.46, 14.05, 4.9], [5.11, 8.86, 5.59], [3.48, 11.09, 6.38], [5.11, 13.34, 7.15], [3.45, 8.13, 7.81], [5.13, 10.36, 8.58], [3.47, 12.64, 9.36], [5.09, 14.8, 10.18], [3.5, 9.71, 10.7], [5.36, 11.96, 11.49], [3.3, 14.18, 12.73], [5.0, 9.13, 12.75], [4.5, 11.89, 13.92], [6.43, 9.62, 14.83], [4.82, 14.74, 15.29], [6.41, 12.6, 16.09], [4.76, 10.36, 16.92], [6.45, 8.11, 17.64], [4.79, 13.32, 18.31], [6.42, 11.08, 19.09], [4.79, 8.84, 19.88], [6.44, 14.05, 20.55], [4.75, 11.82, 21.27], [6.4, 9.56, 22.07], [4.83, 7.4, 22.89], [6.4, 12.53, 23.36], [3.48, 6.06, 10.98]], "top_of_the_easiest_route_A": [[-3.3, 7.98, 0.0], [-1.65, 13.02, 0.0], [-1.21, 10.24, 1.21], [-2.09, 10.24, 24.23], [0.0, 0.59, 0.0], [1.65, 5.63, 0.0], [2.09, 2.85, 1.21], [1.21, 2.85, 24.23], [0.0, 7.98, 0.0], [1.65, 13.02, 0.0], [2.09, 10.24, 1.21], [1.21, 10.24, 24.23], [3.3, 7.98, 0.0], [4.96, 13.02, 0.0], [5.4, 10.24, 1.21], [4.51, 10.24, 24.23], [-3.09, 12.55, 2.08], [-1.51, 7.41, 2.56], [-3.08, 9.57, 3.38], [-1.42, 11.84, 4.17], [-3.11, 14.09, 4.89], [-1.45, 8.87, 5.58], [-3.08, 11.11, 6.34], [-1.44, 13.38, 7.11], [-3.1, 8.15, 7.81], [-1.4, 10.38, 8.53], [-3.06, 12.66, 9.23], [-1.51, 14.83, 10.14], [-3.04, 9.69, 10.65], [-1.24, 12.0, 11.39], [-3.28, 14.21, 12.86], [-1.51, 9.17, 12.75], [-2.1, 11.82, 13.82], [-0.16, 9.51, 14.91], [-1.75, 14.66, 15.31], [-0.23, 12.52, 16.13], [-1.88, 10.28, 16.94], [-0.2, 8.01, 17.64], [-1.86, 13.26, 18.31], [-0.22, 11.02, 19.1], [-1.84, 8.79, 19.88], [-0.18, 14.03, 20.55], [-1.88, 11.79, 21.27], [-0.22, 9.53, 22.08], [-1.8, 7.38, 22.89], [-0.21, 12.52, 23.36], [0.22, 5.16, 2.09], [1.79, 0.03, 2.56], [0.22, 2.19, 3.38], [1.88, 4.46, 4.17], [0.19, 6.7, 4.9], [1.85, 1.49, 5.57], [0.22, 3.74, 6.35], [1.85, 5.99, 7.12], [0.2, 0.78, 7.82], [1.89, 3.01, 8.53], [0.23, 5.29, 9.32], [1.83, 7.48, 10.13], [0.25, 2.32, 10.64], [2.13, 4.67, 11.37], [0.12, 6.9, 12.63], [1.76, 1.86, 12.72], [1.4, 4.5, 13.83], [3.17, 2.12, 14.86], [1.52, 7.3, 15.35], [3.09, 5.15, 16.07], [1.41, 2.93, 16.86], [3.1, 0.66, 17.63], [1.46, 5.87, 18.3], [3.08, 3.64, 19.07], [1.46, 1.42, 19.85], [3.12, 6.62, 20.55], [1.43, 4.4, 21.26], [3.09, 2.15, 22.07], [1.51, -0.0, 22.89], [3.09, 5.14, 23.36], [0.22, 12.55, 2.09], [1.8, 7.41, 2.55], [0.22, 9.57, 3.38], [1.88, 11.84, 4.17], [0.19, 14.09, 4.89], [1.86, 8.88, 5.58], [0.23, 11.12, 6.34], [1.86, 13.37, 7.12], [0.2, 8.17, 7.81], [1.9, 10.41, 8.54], [0.23, 12.67, 9.28], [1.82, 14.85, 10.14], [0.26, 9.69, 10.66], [2.03, 12.02, 11.43], [-0.0, 14.21, 12.72], [1.81, 9.24, 12.76], [1.01, 11.82, 13.83], [3.12, 9.49, 14.94], [1.49, 14.66, 15.26], [3.02, 12.54, 16.16], [1.42, 10.28, 16.98], [3.13, 8.04, 17.66], [1.44, 13.27, 18.34], [3.09, 11.04, 19.11], [1.46, 8.78, 19.9], [3.12, 14.02, 20.54], [1.43, 11.79, 21.28], [3.09, 9.53, 22.07], [1.51, 7.38, 22.89], [3.09, 12.52, 23.37], [3.52, 12.55, 2.09], [5.1, 7.42, 2.56], [3.53, 9.58, 3.38], [5.19, 11.84, 4.18], [3.49, 14.09, 4.89], [5.15, 8.88, 5.58], [3.53, 11.13, 6.35], [5.16, 13.37, 7.14], [3.5, 8.18, 7.82], [5.19, 10.4, 8.56], [3.56, 12.67, 9.32], [5.14, 14.83, 10.16], [3.56, 9.74, 10.68], [5.44, 11.96, 11.53], [3.25, 14.24, 12.67], [5.04, 9.1, 12.72], [4.05, 11.76, 13.8], [6.45, 9.51, 14.81], [4.75, 14.68, 15.29], [6.33, 12.55, 15.99], [4.75, 10.31, 16.92], [6.43, 8.05, 17.61], [4.76, 13.27, 18.31], [6.4, 11.05, 19.05], [4.77, 8.8, 19.87], [6.42, 14.01, 20.55], [4.73, 11.79, 21.27], [6.4, 9.53, 22.07], [4.82, 7.38, 22.88], [6.39, 12.52, 23.36], [-0.59, 5.16, 13.69]]}, "run_times": ["search for forms and paths on the learned potential PET-OMAT, 13 runs (136 to 137 atoms): 2 to 700 s each on 8 vCPUs (AMD EPYC, AMD EPYC 9755, Intel Xeon).", "search for forms and paths on the learned potential PET-OMAT, 2 runs (136 to 137 atoms): 15 to 1,868 s each on 16 vCPUs (AMD EPYC 9755, Intel Xeon).", "force constants on the learned potential PET-OMAT, from which DFT's optimiser starts, 12 runs (136 to 137 atoms): 17 to 100 s each on 8 vCPUs (AMD EPYC, AMD EPYC 9755, Intel Xeon).", "r²SCAN relaxations of forms, paths and saddles in the DFT code, 16 runs (136 to 137 atoms): 16 to 208 s each on one H100.", "r²SCAN single point, with a search for lower electronic states, in the DFT code, 18 runs (128 to 137 atoms): 37 to 57 s each on one H100.", "PBEsol stresses of the perfect crystal, for its lattice, in the DFT code (1 atoms): 9 s on 16 vCPUs (AMD EPYC).", "PBEsol single point, with a search for lower electronic states, in the DFT code, 12 runs (128 to 137 atoms): 16 to 32 s each on one H100.", "RPBE stresses of the perfect crystal, for its lattice, in the DFT code (1 atoms): 7 s on 16 vCPUs (AMD EPYC).", "RPBE single point, with a search for lower electronic states, in the DFT code, 12 runs (128 to 137 atoms): 19 to 37 s each on one H100.", "search for forms and paths on the learned potential PET-MAD, 5 runs (128 to 129 atoms): 3 to 411 s each on 8 vCPUs (AMD EPYC, Intel Xeon).", "r²SCAN relaxations of forms, paths and saddles in the DFT code, 2 runs (128 to 129 atoms): 313 to 500 s each on 8 vCPUs (AMD EPYC, AMD EPYC 9755).", "r²SCAN single point, with a search for lower electronic states, in the DFT code (128 atoms): 755 s on 16 vCPUs (AMD EPYC 9755).", "r²SCAN relaxations of forms, paths and saddles in the DFT code, in which at least one calculation stopped for want of memory: 556 s on 8 vCPUs (AMD EPYC 9755).", "r²SCAN relaxations of forms, paths and saddles in the DFT code (129 atoms): 552 s on 16 vCPUs (AMD EPYC 9755)."]}